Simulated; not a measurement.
{"material": "amorphous Si₆₂Ta₃₈ oxide", "family": "silicate, aluminate and oxynitride glasses", "design": {"Al": 0, "Mg": 0, "Sr": 0, "La": 0, "Y": 0, "Sc": 0, "Ta": 38, "Ti": 0, "nitrogen": 0}, "nominal_atomic_percent": {"Si": 19.44, "Ta": 11.91, "O": 68.65}, "method": "One small cell of this glass, which a learned potential quenched from the melt. r²SCAN in the DFT code relaxed the atoms without spin, in a cell whose volume the potential had set, and HSE06 was run on the result. A gap lies between a cell's highest filled and lowest empty levels at Γ, so tail and defect states count. The formation energy is from the elements' crystals and O₂ and N₂ molecules, with no correction. The quench is many orders of magnitude faster than any real melt's, and the glass has no hydrogen or pores, so a deposited film may be denser or lighter. This composition may crystallise or unmix when it is really melted.", "check_against_measurements": "None of these values has been checked against measurements.", "atoms_in_the_cell": {"O": 57, "Si": 16, "Ta": 10}, "shows_crystalline_order": false, "formation_energy_ev_per_atom": -2.94, "r2scan_gap_ev": 4.396, "hse06_gap_ev": 5.538, "relaxation": {"converged": true, "steps": 7, "energy_change_ev": -0.174, "largest_force_left_ev_per_angstrom": 0.028}, "structure_from_the_learned_potential": {"cubic_cell_side_angstrom": 10.936, "positions_angstrom": {"O": [[7.58, 6.894, 3.063], [0.159, 7.047, 5.093], [6.595, 0.067, 4.533], [0.443, 0.536, 6.609], [6.749, 1.703, 9.68], [1.213, 6.614, 10.531], [1.621, 6.366, 7.152], [10.83, 8.882, 7.065], [8.729, 4.435, 9.181], [8.17, 3.072, 3.386], [5.523, 1.166, 7.036], [2.974, 1.232, 5.616], [4.326, 8.791, 0.641], [3.136, 0.167, 0.592], [6.828, 3.647, 7.247], [4.082, 5.911, 8.483], [8.729, 9.403, 2.738], [2.153, 10.14, 7.819], [10.591, 4.077, 3.368], [8.144, 3.768, 0.761], [6.913, 8.399, 0.884], [6.742, 6.145, 8.226], [5.902, 3.343, 2.111], [1.597, 1.975, 9.916], [5.798, 10.917, 0.34], [5.131, 6.912, 2.23], [1.61, 2.723, 7.343], [1.537, 5.27, 1.861], [5.426, 6.63, 10.556], [4.326, 8.741, 7.021], [8.201, 6.34, 5.853], [3.861, 2.501, 8.652], [5.218, 2.435, 4.475], [4.214, 9.979, 4.797], [7.569, 1.41, 1.421], [9.679, 6.455, 7.78], [9.614, 8.809, 0.164], [10.714, 10.434, 9.087], [2.806, 7.671, 5.149], [8.336, 6.288, 0.21], [2.065, 4.396, 9.305], [5.686, 5.102, 4.043], [8.643, 9.12, 5.605], [9.406, 0.97, 4.511], [8.48, 0.026, 10.368], [0.787, 2.474, 4.832], [9.225, 3.795, 6.128], [10.416, 6.903, 1.767], [5.461, 7.621, 4.76], [1.481, 2.357, 2.016], [1.927, 5.163, 4.782], [5.652, 4.185, 9.612], [10.472, 4.732, 0.218], [3.496, 3.74, 3.129], [10.92, 0.136, 0.616], [4.319, 10.188, 9.286], [2.828, 8.079, 9.151]], "Si": [[5.524, 5.755, 9.22], [9.918, 10.252, 10.5], [4.217, 8.469, 5.399], [0.536, 10.218, 7.659], [3.434, 9.273, 8.278], [7.46, 2.943, 1.938], [4.403, 10.239, 10.906], [2.313, 2.913, 8.768], [7.168, 0.74, 10.935], [5.481, 7.664, 0.837], [6.042, 6.635, 3.563], [1.489, 1.691, 6.093], [8.901, 4.825, 10.748], [5.074, 3.711, 3.459], [1.67, 6.571, 5.524], [0.429, 5.935, 0.854]], "Ta": [[9.671, 7.546, 6.237], [2.26, 6.263, 8.913], [1.605, 4.031, 3.256], [8.198, 5.123, 7.424], [1.544, 1.166, 0.637], [5.766, 2.655, 8.433], [9.676, 2.936, 4.562], [8.64, 7.725, 1.512], [4.861, 0.809, 5.354], [8.323, 10.378, 4.266]]}}, "structure_relaxed_by_dft": {"cubic_cell_side_angstrom": 10.936, "positions_angstrom": {"O": [[7.589, 6.93, 3.07], [0.135, 7.024, 5.129], [6.581, 0.041, 4.524], [0.432, 0.521, 6.579], [6.769, 1.718, 9.682], [1.248, 6.572, 10.575], [1.609, 6.323, 7.154], [10.879, 8.876, 7.094], [8.696, 4.505, 9.164], [8.152, 3.09, 3.359], [5.519, 1.117, 7.003], [2.985, 1.279, 5.636], [4.338, 8.744, 0.612], [3.159, 0.123, 0.608], [6.825, 3.618, 7.243], [4.055, 5.962, 8.518], [8.72, 9.428, 2.789], [2.181, 10.218, 7.801], [10.584, 4.077, 3.364], [8.093, 3.801, 0.717], [6.935, 8.375, 0.891], [6.704, 6.116, 8.176], [5.885, 3.369, 2.095], [1.67, 1.955, 9.911], [5.819, 10.884, 0.328], [5.145, 6.898, 2.237], [1.54, 2.711, 7.343], [1.53, 5.201, 1.879], [5.472, 6.589, 10.564], [4.309, 8.698, 7.046], [8.197, 6.37, 5.875], [3.857, 2.494, 8.539], [5.264, 2.452, 4.489], [4.183, 9.97, 4.837], [7.557, 1.427, 1.407], [9.66, 6.495, 7.81], [9.648, 8.835, 0.204], [10.748, 10.449, 9.104], [2.797, 7.649, 5.162], [8.36, 6.316, 0.238], [2.069, 4.392, 9.265], [5.719, 5.11, 4.055], [8.656, 9.158, 5.67], [9.384, 0.987, 4.51], [8.49, 0.03, 10.362], [0.78, 2.482, 4.828], [9.208, 3.829, 6.079], [10.419, 6.875, 1.779], [5.454, 7.628, 4.767], [1.534, 2.319, 2.005], [1.894, 5.169, 4.755], [5.619, 4.163, 9.545], [10.462, 4.725, 0.216], [3.513, 3.753, 3.197], [10.93, 0.176, 0.621], [4.322, 10.166, 9.283], [2.705, 8.123, 9.113]], "Si": [[5.508, 5.742, 9.21], [9.936, 10.266, 10.51], [4.206, 8.457, 5.417], [0.558, 10.237, 7.664], [3.413, 9.283, 8.268], [7.442, 2.968, 1.904], [4.418, 10.202, 10.899], [2.318, 2.916, 8.729], [7.174, 0.745, 10.928], [5.506, 7.637, 0.845], [6.054, 6.65, 3.574], [1.48, 1.685, 6.086], [8.896, 4.856, 10.736], [5.101, 3.723, 3.471], [1.656, 6.559, 5.534], [0.428, 5.908, 0.877]], "Ta": [[9.681, 7.566, 6.28], [2.236, 6.28, 8.929], [1.61, 3.982, 3.282], [8.174, 5.143, 7.388], [1.585, 1.143, 0.619], [5.774, 2.631, 8.411], [9.654, 2.943, 4.529], [8.657, 7.735, 1.532], [4.866, 0.804, 5.328], [8.318, 10.378, 4.312]]}}, "run_times": ["a learned potential's quench at 7 K/ps in LAMMPS, 4 melts to a run, 4 runs (402 atoms): 2,540 to 2,644 s each on 4 vCPUs (Intel Xeon).", "a learned potential's quench of 6 small cells in LAMMPS (83 atoms): 196 s on 4 vCPUs (AMD EPYC).", "r²SCAN relaxation, 6 runs (83 atoms): 50 to 68 s each on 16 vCPUs (AMD EPYC).", "r²SCAN single point, 6 runs (83 atoms): 6 to 12 s each on 16 vCPUs (AMD EPYC, Intel Xeon).", "HSE06 single point, 6 runs (83 atoms): 17 to 25 s each on 16 vCPUs (AMD EPYC, Intel Xeon)."]}